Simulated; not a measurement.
{"formula": "Cs2TcH9", "space_group": "P-62m", "property": "Bader charges", "method": {"name": "r²SCAN, with Bader's analysis of the density", "program": "our DFT code", "known_error": "In our tests on over 100 crystals, our DFT code's and VASP's mean charges of an element differed by 0.01 e in the median, and by about 0.3 e at most, in perchlorates, where our DFT code's match a calculation with all the electrons."}, "notes": ["Sites are numbered by element in the order of the structure's list, and are given only where an element's atoms differ by 0.05 e or more.", "A Bader charge is not an oxidation state: in a salt it's usually smaller, and in an alloy it also counts how the atoms share the space.", "Our own script averages the atoms' charges, and gives any maximum of the density on a bond between two like atoms of a non-metal or metalloid to those atoms.", "The remaining notes are on the crystal's structure and ground state.", "The gap in r²SCAN is typically 20 to 30% too narrow, by our tests."], "values": {"mean_charges_e": {"Cs": 0.84, "Tc": 0.99, "H": -0.3}, "charges_of_unlike_sites_e": {"H1": -0.25, "H2": -0.32, "H3": -0.25, "H4": -0.32}, "mean_basin_volumes_Å3": {"Cs": 40.7, "Tc": 12.8, "H": 10.0}}, "structure": {"cell": {"a": 10.442, "c": 6.062}, "sites": [["Cs", "3f", 0.4101, 0, 0], ["Cs", "3g", 0.739, 0, 0.5], ["Tc", "1a", 0, 0, 0], ["Tc", "2d", "1/3", "2/3", 0.5], ["H", "3f", 0.8415, 0, 0], ["H", "6i", 0.1147, 0, 0.1938], ["H", "6k", 0.1599, 0.529, 0.5], ["H", "12l", 0.236, 0.6924, 0.3011]], "relaxed_in": "r²SCAN", "starting_structure": "a guess, made by putting other elements into another crystal's structure, and relaxing or resizing it with learned potentials"}, "ground_state": {"method": "r²SCAN", "program": "our DFT code", "energy_above_hull_meV_per_atom": 0, "magnetic_order": "none"}, "notes_on_the_results": {"notes": ["The basins leave out 3% of the cell, where the density is under 0.001 electrons per bohr³.", "The remaining notes are on the crystal's structure and ground state.", "The crystal's relaxation began in space group Pm with 36 atoms in the primitive cell, and ended within 0.03 Å of the higher symmetry of space group P-62m."]}, "run_times": {"this_property": ["Our DFT code, r²SCAN single point with Bader charges (36 atoms, 64 k-points): 29 s on 16 vCPUs (Intel Xeon)."]}}